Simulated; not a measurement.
{"formula": "In2SiF6", "space_group": "Fmmm", "property": "band gap", "method": {"name": "HSE06, without phonons or spin–orbit coupling, but for the values that name the coupling", "program": "dft", "known_error": "In our tests on 31 oxides and halides of Zn, Cd, Ga, In, Ge, Sn or Sb, HSE06's gap was nearly always narrower than the measured one, by 0.55 eV on average."}, "notes": ["HSE06's band edges were sought on its k-mesh, at points where the ground state's bands lie at or near their edges, and where its own levels pointed to a narrower gap. So a place that symmetry doesn't fix is usually taken from those bands, and is only rough.", "Coordinates of k are in the reciprocal axes of the conventional cell."], "structure": {"cell": {"a": 6.041, "b": 7.084, "c": 13.273}, "sites": [["In", "8i", 0, 0, 0.3417], ["Si", "4a", 0, 0, 0], ["F", "8g", 0.2837, 0, 0], ["F", "16m", 0, 0.1666, 0.0906]], "relaxed_in": "r²SCAN+rVV10", "starting_structure": "a guess, made by putting other elements into another crystal's structure, and relaxing or resizing it with learned potentials"}, "values": {"band_gap_eV": 3.02, "gap_type": "indirect", "valence_top_at": "Γ", "conduction_bottom_at": "zone-boundary point k = (0, 1, 1)", "least_direct_gap_eV": 3.77, "least_direct_gap_at": "near k = (0, 1, 0.4)", "band_gap_with_spin_orbit_eV": 3.0}, "ground_state": {"method": "r²SCAN+rVV10", "program": "dft", "energy_above_hull_meV_per_atom": 0, "band_gap_eV": 2.51, "magnetic_order": "none"}, "notes_on_the_results": {"notes": ["The gap with spin–orbit coupling is HSE06's, less the 0.02 eV that the coupling takes from the gap in r²SCAN on this structure.", "The remaining notes are on the crystal's structure and ground state.", "The crystal's relaxation began in space group C2/m with 9 atoms in the primitive cell, and ended within 0.03 Å of the higher symmetry of space group Fmmm."]}, "run_times": {"this_property": ["HSE06 single point with band energies (9 atoms, 72 k-points, bands at 4 k-points): 16 s on 16 vCPUs (AMD EPYC).", "r²SCAN single point, 2 runs (9 atoms): 6 s (72 k-points) and 7 s (300 k-points) on 4 vCPUs (AMD EPYC).", "r²SCAN single point with band energies, 3 runs (9 atoms, 72 k-points): from 10 s (bands at 48 k-points) to 15 s (bands at 135 k-points) on 4 vCPUs (AMD EPYC), summing to 37 s.", "r²SCAN+SOC single point with band energies (9 atoms, 72 k-points, with a search for the band edges over many further k-points): 9 s on 16 vCPUs (AMD EPYC).", "Together these used 10 vCPU-minutes.", "Of these, the runs added for a study of the band edges with spin–orbit coupling (methods run: r²SCAN, r²SCAN+SOC) used 5.7 vCPU-minutes.", "A calculation may also rest on runs that weren't added for it."]}}